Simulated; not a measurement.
{"formula": "Sc8RhPt2", "space_group": "C2/m", "property": "orbital make-up of the electronic states", "method": {"name": "r²SCAN, with Löwdin's projections of the states", "program": "our DFT code", "known_error": "In our tests on 61 crystals, our DFT code and VASP agreed within 0.05 eV on a centre and 1 point on a share nine times in ten, but another choice of orbitals often changes a share by 10 to 60% of itself, and typically moves a centre by 0.1 eV, or by 0.3 for an early metal's d and 0.7 for a metal's p."}, "notes": ["Our DFT code projects the states on free atoms' orbitals, made orthogonal by Löwdin's method, and our own script averages over energy, so counts and shares are approximate.", "A shell's centre is the mean energy of the middle 80% of its filled states, over all its element's atoms, and its marks are the means around their 10% and 90% points. Its count includes its share of the bonds, so a formally empty shell has one too.", "Energies are from the Fermi level, and states are counted down to −12 eV, or −17 for Sc 3d. A shell may have gaps between its marks, so its centre is a mean and needn't be a level. Weight in a distant band can pull a mark far out, and the centre too.", "Densities of states are of both spins, and are converged to about 5%, except beside narrow peaks and in dips. Those at the Fermi level are averaged over about 0.1 eV, so beside a steep edge they take in its tail.", "The rest of the states lies in shells that aren't named, such as most elements' outer s, or in no orbital, as between the atoms. Most metals' empty p shells aren't projected on, so their neighbours' counts and shares take in part of that weight.", "The d shell of Sc is wide enough to take in part of the neighbours' states, so its weight in the filled states and at the Fermi level can be too high.", "These states are calculated without spin–orbit coupling, which would split Pt 5d."], "values": {"filled_shells": {"Sc 3d": {"electrons_per_atom": 1.9, "centre_eV": -1.56, "lower_mark_eV": -3.9, "upper_mark_eV": -0.2}, "Pt 5d": {"electrons_per_atom": 8.9, "centre_eV": -3.77, "lower_mark_eV": -4.1, "upper_mark_eV": -3.1}, "Rh 4d": {"electrons_per_atom": 8.4, "centre_eV": -2.9, "lower_mark_eV": -3.2, "upper_mark_eV": -2.4}}, "states_at_the_fermi_level_per_eV_per_atom": 0.82, "mean_states_per_eV_per_atom_in_ranges_from_the_fermi_level": {"−1.5 to 0 eV": 0.73, "−0.3 to 0 eV": 1.18, "0 to 0.3 eV": 0.5, "0 to 1.5 eV": 1.21}, "shares_at_the_fermi_level_percent": {"Sc 3d": 70, "Pt 5d": 3, "Rh 4d": 2, "the rest": 26}, "states_at_the_fermi_level_per_eV_per_atom_of_its_element": {"Sc 3d": 0.78, "Pt 5d": 0.12, "Rh 4d": 0.14}}, "structure": {"cell": {"a": 15.96, "b": 4.694, "c": 6.397, "beta": 109.41}, "sites": [["Sc", "4i", 0.0989, 0, 0.4461], ["Sc", "4i", 0.1654, 0, 0.9586], ["Sc", "4i", 0.3024, 0, 0.7066], ["Sc", "4i", 0.4716, 0, 0.2112], ["Pt", "4i", 0.3181, 0, 0.306], ["Rh", "2a", 0, 0, 0]], "relaxed_in": "r²SCAN", "starting_structure": "a guess, made by putting other elements into a known structure and scaling its cell"}, "ground_state": {"method": "r²SCAN", "program": "our DFT code", "energy_above_hull_meV_per_atom": 3, "magnetic_order": "none"}, "notes_on_the_results": {"notes": ["Within 1.5 eV of the Fermi level the density of states, per eV and atom and averaged over about 0.1 eV, is highest (2.20) at +1.25 eV. Within 1.5 eV of the Fermi level it is lowest (0.32) at −1.15 eV."]}, "run_times": {"this_property": ["Our DFT code, r²SCAN single point with density of states (11 atoms, 384 k-points, 2,475-point k-mesh for the density of states): 88 s on 16 vCPUs (AMD EPYC)."]}}